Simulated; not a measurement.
{"material": "F-43m YNiSb(100) on Amm2 BaTiO₃(100)", "family": "junctions of semiconductors and insulators", "design": {"substrate": "BaTiO3 Amm2", "film": "YNiSb", "fit": 1}, "method": "One abrupt interface between two stoichiometric slabs in vacuum, at 0 K, with the film strained to the substrate. Indices are on the axes of each space group's standard setting. Each crystal was relaxed beforehand in r²SCAN+rVV10 in VASP. The learned potential PET-MAD ranked its faces and endings, and with D3 chose the arrangement, and but for magnetic metals and some other magnets set the film's thinning and inner displacements and each slab's far face, which DFT holds as they are. r²SCAN+rVV10 in our DFT code (PAW, 480 eV, dipole correction) relaxed up to 6 Å on each side of the interface, and the same atoms of each slab alone, for up to three pairs of endings. The values are those of the pair with the highest work of separation less the cost of its two cuts, which is the potential's less what the bare slabs gain in DFT. Band edges are those of the unstrained bulk crystals in HSE06, plus any spin–orbit shift from r²SCAN in VASP, lined up by the atoms' potentials in each slab's middle, and followed to the interface along any field there.", "check_against_measurements": {"summary": "The valence offsets were compared with published measurements on 103 pairs, whatever face was measured, and the conduction offsets on 40, many of them derived from measured gaps. They were 0.91 and 0.93 eV off (root mean square). Half of the valence offsets were within 0.38 eV, but 19 missed by over 1 eV, and the worst by 3.9 eV. Sorted afterwards, those with a face that is said to be made neutral by a partly filled plane, or with a warning of a field, did no better than predicting no change, and those with a gap of over 6 eV were about 1.2 eV off. The work and the dipole are unchecked. About a fifth of the library was added after this comparison: most of its magnets, ordered alloys and semimetals, every crystal of over 24 atoms, and those with Pr, Nd or a noble gas.", "properties": {"valence offset": {"bar": "missed, with a mean error in a change of 0.92 eV, against a bar of 0.35 and 1.76 for predicting no change", "least_change_taken_as_resolved": "0.95 eV"}, "conduction offset": {"bar": "missed, with a mean error in a change of 0.70 eV, against a bar of 0.35 and 1.42 for predicting no change", "least_change_taken_as_resolved": "0.95 eV"}}}, "known_limit": "Our DFT code often warns that a k-mesh, which is shifted off Γ, lacks the crystal's symmetry. For 107 bulk crystals with that warning, the HSE06 gaps were within 0.1 eV of VASP's. Its effect on the slabs is untested.", "warnings": ["Nothing tests how far the two crystals would react in time, or whether this interface could be grown. Other faces, endings or oxygen contents can give very different values."], "caution": "Some of these results are doubtful; see the notes after them.", "substrate": {"formula": "BaTiO3", "space_group": "Amm2", "lattice_lengths_A": [3.972, 5.668, 5.683], "face": "(100)", "cells_in_the_ending": 1, "outer_planes_before_relaxing": "TiO₂, BaO at 2.0 Å", "on_the_relaxed_bare_face": "each element's outermost atom lies at a depth of 0.0 Å for O, 0.1 Å for Ti and 1.9 Å for Ba", "hse06_gap_eV": 3.52, "r2scan_rvv10_gap_without_spin_orbit_coupling_eV": 2.44, "spin_orbit_coupling_included": true, "bare_ionisation_energy_eV": 7.51, "bare_electron_affinity_eV": 4.0}, "film": {"formula": "YNiSb", "space_group": "F-43m", "lattice_lengths_A": [6.312, 6.312, 6.312], "face": "(100)", "cells_in_the_ending": 2, "outer_planes_before_relaxing": "Ni, Y₂Sb₂ at 1.6 Å", "on_the_relaxed_bare_face": "each element's outermost atom lies at a depth of 0.0 Å for Ni, 1.1 Å for Sb and 1.1 Å for Y", "note": "The lattice lengths are the unstrained crystal's, and the bare levels the strained film's.", "hse06_gap_eV": 0.4, "r2scan_rvv10_gap_without_spin_orbit_coupling_eV": 0.4, "spin_orbit_coupling_included": true, "bare_ionisation_energy_eV": 3.85, "bare_electron_affinity_eV": 3.45}, "fit": "4 cells of YNiSb(100) on 5 of BaTiO₃(100), with [01-1] along [031], in 80.5 Å² and 209 atoms; the film is strained by +0.7% and +0.4% in the plane and −0.1% along its normal", "values": {"valence_offset_eV": 3.42, "conduction_offset_eV": 0.3, "work_of_separation_J_per_m2": 1.63, "shortest_distance_across_A": 1.8, "interface_dipole_eV": -0.25, "alignment": "staggered (type II), with the lower conduction edge in BaTiO₃ and the higher valence edge in YNiSb"}, "standard_errors": {"valence_offset_eV": 0.2, "conduction_offset_eV": 0.2, "interface_dipole_eV": 0.2}, "definitions": {"valence_offset_eV": "The film's valence edge less the substrate's.", "conduction_offset_eV": "The film's conduction edge less the substrate's.", "work_of_separation_J_per_m2": "The energy to part the interface into two relaxed slabs, with the film still strained.", "shortest_distance_across_A": "The shortest distance between an atom of the substrate and one of the film.", "interface_dipole_eV": "How far joining raises the film's levels against the substrate's, from where a common vacuum level puts them.", "standard_errors": "Rough allowances for tied endings, a field in a slab, charge in r²SCAN's bands or a semimetal's gap on the k-mesh. They aren't statistical, and leave out the method's own error."}, "search": ["the learned potential PET-MAD, with D3's dispersion, relaxed 32 placings of 2 pairs of endings, and has a work of separation of 1.65 J/m² for this one", "BaTiO₃ ends, before relaxing and in one cell of its face, in TiO₂, BaO at 2.0 Å", "YNiSb(100) is made neutral by a partly filled outer plane, and ends, before relaxing and in 2 cells of its face, in Ni, Y₂Sb₂ at 1.6 Å"], "other_endings": ["in the same DFT with BaTiO₃ ending in BaO, TiO₂ at 2.0 Å, which ranks 0.91 J/m² behind: valence offset +1.84 eV, conduction offset −1.27 eV, dipole +1.78 eV and work of separation 0.73 J/m², with a bare ionisation energy of 3.91 eV for BaTiO₃ and Ni–O nearest across (its joined cell's furthest atom, of Ni, moved 0.84 Å)"], "bonding": "shortest distance across 1.80 Å (Ni–O, the film's atom first); contacts within 1.17 times their covalent radii and 0.7 Å of both atoms' shortest: Ni–O 2.5 per nm² at 1.80–1.85 Å, Y–O 5.0 per nm² at 2.25–2.39 Å, Sb–Ti 2.5 per nm² at 3.01–3.17 Å", "structure": {"cell_A": [[-8.016, 4.013, 0.0], [-4.035, -8.027, 0.0], [0.0, 0.0, 53.76]], "symbols": "Ba O Ti O O Ba O Ti O O Ba O Ti O O Ba O Ti O O Ba O Ti O O Ba O Ti O O Ba O Ti O O Ba O Ti O O Ba O Ti O O Ba O Ti O O Ba O Ti O O Ba O Ti O O Ba O Ti O O Ba O Ti O O Ba O Ti O O Ba O Ti O O Ba O Ti O O Ba O Ti O O Ba O Ti O O Ba O Ti O O Ba O Ti O O Ba O Ti O O Ba O Ti O O Ba O Ti O O Ba O Ti O O Ni Y Sb Y Sb Ni Ni Y Sb Y Sb Ni Ni Y Sb Y Sb Ni Ni Y Sb Y Sb Ni Ni Y Sb Y Sb Ni Ni Y Sb Y Sb Ni Ni Y Sb Y Sb Ni Ni Y Sb Y Sb Ni Ni Y Sb Y Sb Ni Ni Y Sb Y Sb Ni Ni Y Sb Y Sb Ni Ni Y Sb Y Sb Ni Ni Y Sb Y Sb Ni Ni Y Sb Y Sb Ni", "substrate_atoms": 125, "positions_from_the_learned_potential_A": [[-8.03, -4.02, 6.56], [-5.97, -1.95, 6.51], [-6.05, -2.04, 8.4], [-5.99, -3.95, 8.42], [-7.97, -1.97, 8.42], [-8.03, -4.01, 10.45], [-5.97, -1.95, 10.44], [-6.07, -2.05, 12.41], [-5.98, -3.93, 12.41], [-7.95, -1.96, 12.41], [-8.03, -4.01, 14.4], [-5.97, -1.95, 14.4], [-6.07, -2.05, 16.39], [-5.98, -3.93, 16.39], [-7.95, -1.96, 16.39], [-8.03, -4.01, 18.37], [-5.97, -1.95, 18.37], [-6.08, -2.03, 20.29], [-5.97, -3.91, 20.38], [-7.95, -1.94, 20.37], [-7.94, -4.04, 22.37], [-6.0, -1.92, 22.36], [-6.09, -1.86, 24.22], [-6.11, -3.58, 24.86], [-8.03, -1.87, 24.13], [-8.02, -0.0, 6.56], [-5.96, 2.06, 6.51], [-6.04, 1.97, 8.4], [-5.98, 0.07, 8.42], [-7.96, 2.05, 8.42], [-8.02, 0.0, 10.45], [-5.96, 2.06, 10.44], [-6.06, 1.97, 12.41], [-5.97, 0.08, 12.41], [-7.94, 2.06, 12.41], [-8.02, 0.01, 14.4], [-5.96, 2.06, 14.4], [-6.06, 1.97, 16.39], [-5.97, 0.08, 16.39], [-7.94, 2.06, 16.39], [-8.02, 0.01, 18.37], [-5.96, 2.06, 18.37], [-6.05, 1.99, 20.29], [-5.96, 0.1, 20.36], [-7.91, 2.07, 20.35], [-7.99, 0.11, 22.33], [-6.01, 2.0, 22.47], [-6.02, 2.24, 24.38], [-5.83, -0.05, 24.76], [-7.83, 2.09, 24.73], [-4.02, -4.02, 6.56], [-1.96, -1.95, 6.51], [-2.04, -2.04, 8.4], [-9.99, 0.07, 8.42], [-3.95, -1.97, 8.42], [-4.02, -4.01, 10.45], [-1.96, -1.95, 10.44], [-2.05, -2.05, 12.41], [-9.98, 0.08, 12.41], [-3.94, -1.96, 12.41], [-4.02, -4.01, 14.4], [-1.96, -1.95, 14.4], [-2.05, -2.05, 16.39], [-9.98, 0.08, 16.39], [-3.94, -1.96, 16.39], [-4.02, -4.01, 18.37], [-1.96, -1.95, 18.37], [-2.08, -2.05, 20.31], [-9.99, 0.08, 20.36], [-3.94, -1.96, 20.37], [-4.07, -4.04, 22.36], [-1.9, -1.94, 22.3], [-2.27, -2.02, 24.16], [-2.01, -3.96, 24.1], [-4.01, -1.96, 24.11], [-4.01, -0.0, 6.56], [-5.98, -5.96, 6.51], [-6.06, -6.05, 8.4], [-1.97, 0.07, 8.42], [-7.98, -5.98, 8.42], [-4.01, 0.0, 10.45], [-5.98, -5.96, 10.44], [-6.08, -6.06, 12.41], [-1.96, 0.08, 12.41], [-7.96, -5.97, 12.41], [-4.01, 0.01, 14.4], [-5.98, -5.97, 14.4], [-6.08, -6.06, 16.39], [-1.96, 0.08, 16.39], [-7.96, -5.97, 16.39], [-4.01, 0.01, 18.37], [-5.98, -5.97, 18.37], [-6.04, -6.07, 20.31], [-1.96, 0.1, 20.37], [-7.93, -5.96, 20.4], [-4.01, 0.09, 22.33], [-5.85, -5.99, 22.47], [-5.91, -6.32, 24.45], [-1.92, -0.1, 24.39], [-7.85, -6.0, 24.2], [-8.01, 4.01, 6.56], [-9.98, -1.95, 6.51], [-10.07, -2.04, 8.4], [-10.0, -3.95, 8.42], [-3.96, -5.98, 8.42], [-12.04, -4.01, 10.45], [-9.98, -1.95, 10.44], [-10.08, -2.05, 12.41], [-10.0, -3.93, 12.41], [-3.95, -5.97, 12.41], [-12.05, -4.01, 14.4], [-9.98, -1.95, 14.4], [-10.08, -2.05, 16.39], [-10.0, -3.93, 16.39], [-3.95, -5.97, 16.39], [-12.05, -4.01, 18.37], [-9.98, -1.95, 18.37], [-10.08, -2.04, 20.29], [-9.97, -3.94, 20.38], [-3.95, -5.99, 20.33], [-12.02, -4.01, 22.35], [-10.08, -1.94, 22.29], [-9.87, -1.99, 24.11], [-9.93, -3.9, 24.22], [-3.9, -6.02, 24.72], [-8.93, -2.82, 47.25], [-4.99, 0.23, 46.09], [-9.94, -4.82, 46.15], [-6.85, -3.86, 46.09], [-5.94, -6.84, 46.15], [-5.91, -1.81, 44.53], [-7.93, -5.83, 44.53], [-7.92, -0.82, 42.97], [-6.92, -3.82, 42.97], [-9.93, -4.82, 42.97], [-4.91, 0.2, 42.97], [-8.92, -2.82, 41.41], [-4.92, -4.82, 41.41], [-4.9, 0.19, 39.83], [-9.93, -4.82, 39.83], [-6.92, -3.82, 39.83], [-7.92, -0.81, 39.83], [-5.91, -1.81, 38.26], [-7.93, -5.83, 38.26], [-5.93, -6.83, 36.68], [-6.92, -3.82, 36.68], [-9.93, -4.82, 36.68], [-4.9, 0.19, 36.68], [-8.92, -2.82, 35.1], [-4.92, -4.82, 35.1], [-4.9, 0.19, 33.52], [-9.93, -4.82, 33.52], [-6.92, -3.82, 33.52], [-7.92, -0.81, 33.52], [-5.91, -1.81, 31.95], [-7.93, -5.83, 31.95], [-5.92, -6.82, 30.43], [-6.92, -3.79, 30.34], [-3.89, -2.81, 30.41], [-4.9, 0.17, 30.32], [-8.96, -2.81, 28.81], [-4.92, -4.79, 28.81], [-5.1, 0.01, 26.9], [-9.79, -4.85, 27.4], [-6.77, -3.66, 26.98], [-6.1, -6.78, 27.42], [-7.97, -5.85, 25.99], [-2.9, -0.81, 47.25], [-3.0, -5.79, 46.09], [-3.91, -2.81, 46.15], [-8.84, 2.16, 46.09], [-7.93, -0.82, 46.15], [-11.94, -3.82, 44.53], [-9.92, 0.19, 44.53], [-5.93, -6.84, 42.97], [-8.91, 2.2, 42.97], [-3.91, -2.81, 42.97], [-10.94, -1.81, 42.97], [-2.9, -0.81, 41.41], [-6.91, 1.2, 41.41], [-10.93, -1.81, 39.83], [-3.91, -2.82, 39.83], [-8.91, 2.2, 39.83], [-5.93, -6.83, 39.83], [-11.94, -3.82, 38.26], [-9.92, 0.19, 38.26], [-7.92, -0.81, 36.68], [-8.91, 2.2, 36.68], [-3.91, -2.82, 36.68], [-10.93, -1.81, 36.68], [-2.9, -0.81, 35.1], [-6.91, 1.2, 35.1], [-10.93, -1.81, 33.52], [-3.91, -2.82, 33.52], [-8.91, 2.2, 33.52], [-5.93, -6.83, 33.52], [-11.94, -3.82, 31.95], [-9.92, 0.19, 31.95], [-7.92, -0.81, 30.41], [-8.9, 2.22, 30.31], [-9.93, -4.84, 30.43], [-10.94, -1.83, 30.33], [-2.87, -0.81, 28.79], [-6.91, 1.17, 28.77], [-3.22, -5.95, 26.96], [-3.73, -2.78, 27.33], [-8.62, 2.34, 26.89], [-8.08, -0.84, 27.35], [-9.9, 0.15, 25.94]], "relaxed_positions_A": [[-8.03, -4.02, 6.56], [-5.97, -1.95, 6.51], [-6.05, -2.04, 8.4], [-5.99, -3.95, 8.42], [-7.97, -1.97, 8.42], [-8.03, -4.01, 10.45], [-5.97, -1.95, 10.44], [-6.07, -2.05, 12.41], [-5.98, -3.93, 12.41], [-7.95, -1.96, 12.41], [-8.03, -4.01, 14.4], [-5.97, -1.95, 14.4], [-6.07, -2.05, 16.39], [-5.98, -3.93, 16.39], [-7.95, -1.96, 16.39], [-8.03, -4.01, 18.37], [-5.97, -1.95, 18.37], [-6.07, -2.03, 20.32], [-5.97, -3.9, 20.38], [-7.95, -1.94, 20.37], [-7.94, -4.04, 22.39], [-6.0, -1.92, 22.39], [-6.08, -1.88, 24.27], [-6.09, -3.66, 24.8], [-8.02, -1.88, 24.16], [-8.02, -0.0, 6.56], [-5.96, 2.06, 6.51], [-6.04, 1.97, 8.4], [-5.98, 0.07, 8.42], [-7.96, 2.05, 8.42], [-8.02, 0.0, 10.45], [-5.96, 2.06, 10.44], [-6.06, 1.97, 12.41], [-5.97, 0.08, 12.41], [-7.94, 2.06, 12.41], [-8.02, 0.01, 14.4], [-5.96, 2.06, 14.4], [-6.06, 1.97, 16.39], [-5.97, 0.08, 16.39], [-7.94, 2.06, 16.39], [-8.02, 0.01, 18.37], [-5.96, 2.06, 18.37], [-6.05, 2.0, 20.32], [-5.96, 0.1, 20.36], [-7.92, 2.07, 20.34], [-8.0, 0.09, 22.33], [-6.04, 2.01, 22.46], [-6.06, 2.18, 24.38], [-5.84, 0.04, 24.72], [-7.92, 2.09, 24.69], [-4.02, -4.02, 6.56], [-1.96, -1.95, 6.51], [-2.04, -2.04, 8.4], [-9.99, 0.07, 8.42], [-3.95, -1.97, 8.42], [-4.02, -4.01, 10.45], [-1.96, -1.95, 10.44], [-2.05, -2.05, 12.41], [-9.98, 0.08, 12.41], [-3.94, -1.96, 12.41], [-4.02, -4.01, 14.4], [-1.96, -1.95, 14.4], [-2.05, -2.05, 16.39], [-9.98, 0.08, 16.39], [-3.94, -1.96, 16.39], [-4.02, -4.01, 18.37], [-1.96, -1.95, 18.37], [-2.07, -2.05, 20.33], [-9.99, 0.08, 20.36], [-3.94, -1.95, 20.38], [-4.07, -4.04, 22.39], [-1.89, -1.94, 22.29], [-2.21, -2.01, 24.15], [-2.0, -3.95, 24.09], [-3.98, -1.94, 24.14], [-4.01, -0.0, 6.56], [-5.98, -5.96, 6.51], [-6.06, -6.05, 8.4], [-1.97, 0.07, 8.42], [-7.98, -5.98, 8.42], [-4.01, 0.0, 10.45], [-5.98, -5.96, 10.44], [-6.08, -6.06, 12.41], [-1.96, 0.08, 12.41], [-7.96, -5.97, 12.41], [-4.01, 0.01, 14.4], [-5.98, -5.97, 14.4], [-6.08, -6.06, 16.39], [-1.96, 0.08, 16.39], [-7.96, -5.97, 16.39], [-4.01, 0.01, 18.37], [-5.98, -5.97, 18.37], [-6.04, -6.08, 20.36], [-1.96, 0.1, 20.37], [-7.94, -5.95, 20.4], [-4.03, 0.09, 22.36], [-5.86, -5.99, 22.44], [-5.91, -6.28, 24.44], [-1.93, -0.06, 24.36], [-7.85, -5.98, 24.19], [-8.01, 4.01, 6.56], [-9.98, -1.95, 6.51], [-10.07, -2.04, 8.4], [-10.0, -3.95, 8.42], [-3.96, -5.98, 8.42], [-12.04, -4.01, 10.45], [-9.98, -1.95, 10.44], [-10.08, -2.05, 12.41], [-10.0, -3.93, 12.41], [-3.95, -5.97, 12.41], [-12.05, -4.01, 14.4], [-9.98, -1.95, 14.4], [-10.08, -2.05, 16.39], [-10.0, -3.93, 16.39], [-3.95, -5.97, 16.39], [-12.05, -4.01, 18.37], [-9.98, -1.95, 18.37], [-10.08, -2.04, 20.32], [-9.97, -3.95, 20.38], [-3.95, -5.98, 20.33], [-12.01, -4.01, 22.36], [-10.07, -1.94, 22.29], [-9.89, -2.01, 24.14], [-9.94, -3.92, 24.23], [-3.87, -6.0, 24.67], [-8.93, -2.83, 47.24], [-4.99, 0.22, 46.09], [-9.93, -4.83, 46.14], [-6.85, -3.87, 46.09], [-5.93, -6.85, 46.14], [-5.91, -1.83, 44.52], [-7.93, -5.84, 44.52], [-7.92, -0.83, 42.96], [-6.92, -3.84, 42.96], [-9.93, -4.83, 42.96], [-4.91, 0.18, 42.96], [-8.92, -2.83, 41.4], [-4.92, -4.84, 41.4], [-4.9, 0.18, 39.82], [-9.93, -4.84, 39.82], [-6.92, -3.83, 39.82], [-7.91, -0.82, 39.82], [-5.91, -1.83, 38.25], [-7.93, -5.84, 38.25], [-5.92, -6.84, 36.67], [-6.92, -3.83, 36.67], [-9.93, -4.84, 36.67], [-4.9, 0.18, 36.67], [-8.92, -2.83, 35.09], [-4.92, -4.84, 35.09], [-4.9, 0.18, 33.52], [-9.93, -4.84, 33.52], [-6.92, -3.83, 33.52], [-7.91, -0.82, 33.52], [-5.91, -1.83, 31.94], [-7.93, -5.84, 31.94], [-5.92, -6.83, 30.43], [-6.92, -3.82, 30.31], [-3.9, -2.83, 30.4], [-4.9, 0.16, 30.3], [-8.94, -2.85, 28.78], [-4.92, -4.82, 28.79], [-5.13, 0.01, 26.91], [-9.8, -4.88, 27.39], [-6.73, -3.7, 26.95], [-6.11, -6.79, 27.4], [-7.98, -5.86, 25.98], [-2.9, -0.83, 47.24], [-2.99, -5.8, 46.09], [-3.91, -2.82, 46.14], [-8.84, 2.15, 46.09], [-7.93, -0.83, 46.14], [-11.94, -3.84, 44.52], [-9.92, 0.18, 44.52], [-5.93, -6.85, 42.96], [-8.91, 2.18, 42.96], [-3.91, -2.82, 42.96], [-10.94, -1.82, 42.96], [-2.9, -0.82, 41.4], [-6.91, 1.18, 41.4], [-10.93, -1.83, 39.82], [-3.91, -2.83, 39.82], [-8.91, 2.19, 39.82], [-5.92, -6.84, 39.82], [-11.94, -3.83, 38.25], [-9.92, 0.18, 38.25], [-7.91, -0.82, 36.67], [-8.91, 2.19, 36.67], [-3.91, -2.83, 36.67], [-10.93, -1.83, 36.67], [-2.9, -0.82, 35.09], [-6.91, 1.18, 35.09], [-10.93, -1.83, 33.52], [-3.91, -2.83, 33.52], [-8.91, 2.19, 33.52], [-5.92, -6.84, 33.52], [-11.94, -3.83, 31.94], [-9.92, 0.18, 31.94], [-7.92, -0.83, 30.41], [-8.91, 2.2, 30.29], [-9.94, -4.86, 30.42], [-10.93, -1.84, 30.3], [-2.89, -0.82, 28.77], [-6.93, 1.16, 28.76], [-3.21, -6.0, 26.97], [-3.72, -2.79, 27.32], [-8.66, 2.33, 26.92], [-8.1, -0.88, 27.34], [-9.92, 0.11, 25.93]], "largest_force_eV_per_A": 0.044}, "notes_on_the_results": {"warnings": ["The slab of BaTiO₃ carries a field, by which its levels are put 0.24 eV lower at the interface than in its middle. The values are less sure for that.", "The slab of YNiSb carries a field, by which its levels are put 0.15 eV higher at the interface than in its middle. The values are less sure for that.", "YNiSb's bare levels, and so the dipole, are those of its partly filled plane, and may be far from a real surface's. So may the line-up, where the crystals hardly bond.", "In r²SCAN's narrower gaps the two crystals' bands overlap, so charge that passes between them may make the offsets too small.", "The crystals have begun to react or mix, and the values include that. These atoms have lost at least half of their shortest bonds to their own crystal, and are bonded to the other: 1 O of BaTiO₃ (from Ti to Y)."]}, "run_times": ["structure search with the learned potential PET-MAD and D3 (209 atoms): 638 s on 16 vCPUs (AMD EPYC).", "r²SCAN+rVV10 potentials and edges of a bulk crystal in our DFT code, 2 runs (3 to 5 atoms): 7 to 17 s each on 16 vCPUs (Intel Xeon).", "HSE06 band edges of a bulk crystal in our DFT code, 2 runs (3 to 5 atoms): 7 to 19 s each on 16 vCPUs (AMD EPYC, Intel Xeon).", "r²SCAN+rVV10 relaxation of a slab in our DFT code, 5 runs (84 to 209 atoms): 63 to 829 s each on 16 vCPUs (AMD EPYC).", "r²SCAN+rVV10 single point of a slab in our DFT code, 2 runs (209 atoms): 368 to 421 s each on 60 vCPUs (Intel Xeon).", "r²SCAN+rVV10 single point of a slab in our DFT code, 3 runs (84 to 125 atoms): 88 to 185 s each on 16 vCPUs (AMD EPYC)."]}